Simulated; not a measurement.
{"material": "Fm-3m La(100) on P-3m1 Pr₂O₂Se(01-11)", "family": "metals on semiconductors and insulators", "design": {"substrate": "Pr2O2Se", "film": "La Fm-3m", "fit": 1}, "method": "One abrupt interface between two stoichiometric slabs in vacuum, at 0 K, with the film strained to the substrate. Indices are on the axes of each space group's standard setting. Each crystal was relaxed beforehand in r²SCAN+rVV10 in VASP. The learned potential PET-MAD ranked its faces and endings, and with D3 chose the arrangement, and but for magnetic metals and some other magnets set the film's thinning and inner displacements and each slab's far face, which DFT holds as they are. r²SCAN+rVV10 in our DFT code (PAW, 480 eV, dipole correction) relaxed up to 6 Å on each side of the interface, and the same atoms of each slab alone, for up to three pairs of endings. The values are those of the pair with the highest work of separation less the cost of its two cuts, which is the potential's less what the bare slabs gain in DFT. Band edges are those of the unstrained bulk crystals in HSE06, plus any spin–orbit shift from r²SCAN in VASP, lined up by the atoms' potentials in each slab's middle, and followed to the interface along any field there.", "check_against_measurements": {"summary": "The barriers were compared with published measurements on 249 pairs, whatever face was measured and with a pair's two barriers related by its measured gap, and were 0.45 eV off for electrons and 0.53 for holes (root mean square), with the largest misses on wide gaps. Their differences between two substrates under one metal beat predicting none, though for electrons only narrowly without the gaps of over 5 eV, but those between two metals on one substrate didn't: they were 0.44 eV off against 0.38, though 70% of those measured at 0.2 eV or more had the right sign. The works were compared with those of 62 pairs, mostly from liquid drops on ceramics or glass and then raised by 28% (the median by which the solid metals' calculated surface energies exceed their liquids' measured surface tensions), and were 0.76 J/m² too high on average, most of all on nitrides, SiC and diamond, and their differences were worse than predicting none (1.04 against 0.54 J/m²). The dipole is unchecked. Where two metals' barriers were calculated to differ by 0.65 eV or more, the measured difference was typically a third of that, so a ranking of metals is the calculation's, and may not hold in real contacts. The 25 electron barriers that were calculated at 0.6 eV or less, with 1.5 eV or more for holes, were 0.5 eV too low on average. About a fifth of the library was added after this comparison: most of its magnets, ordered alloys and semimetals, every crystal of over 24 atoms, and those with Pr, Nd or a noble gas. Eleven electron barriers with those metals, seven of them Cr's, were then 0.77 eV off, or 0.43 without Cr on BN, which was 2.2 eV too low. Three more were stopped unfinished.", "properties": {"electron barrier": {"bar": "missed, with an error in a change of substrate of 0.63 eV, against a bar of 0.40 and 1.31 for predicting no change", "least_change_taken_as_resolved": "0.65 eV"}, "hole barrier": {"bar": "missed, with an error in a change of substrate of 0.80 eV, against a bar of 0.40 and 1.71 for predicting no change", "least_change_taken_as_resolved": "0.8 eV"}}, "failed": {"a barrier's change between two metals on one substrate": "an error of 0.44 eV, against a bar of 0.40 and 0.38 for predicting no change", "work of separation": "an error in a change of 1.04 J/m², against a bar of 0.45 and 0.54 for predicting no change"}}, "known_limit": "Against measurements of liquid metals on crystals with a gap, this method's works of separation did worse than predicting no change. They are those of ideal, clean faces, and can be many times the measured ones, above all on diamond, SiC and nitrides.", "warnings": ["The 4f electrons of Pr are held in the core, as for a trivalent atom, by pslibrary's PAW files with an added f projector that was set by agreement with VASP.", "In real Pr₂O₂Se, 4f levels can lie inside this gap, which may then be narrower, and neither code has them.", "Nothing tests how far the two crystals would react in time, or whether this interface could be grown. Other faces, endings or oxygen contents can give very different values."], "caution": "Some of these results are doubtful; see the notes after them.", "substrate": {"formula": "Pr2O2Se", "space_group": "P-3m1", "lattice_lengths_A": [4.028, 4.028, 7.082], "face": "(01-11)", "cells_in_the_ending": 1, "outer_planes_before_relaxing": "O, Pr₂Se at 0.9 Å, O at 1.8 Å", "on_the_relaxed_bare_face": "each element's outermost atom lies at a depth of 0.0 Å for O, 0.5 Å for Se and 0.6 Å for Pr", "hse06_gap_eV": 3.0, "r2scan_rvv10_gap_without_spin_orbit_coupling_eV": 2.47, "spin_orbit_coupling_included": true, "bare_ionisation_energy_eV": 5.22, "bare_electron_affinity_eV": 2.21}, "film": {"formula": "La", "space_group": "Fm-3m", "lattice_lengths_A": [5.255, 5.255, 5.255], "face": "(100)", "cells_in_the_ending": 1, "outer_planes_before_relaxing": "La, La at 2.6 Å", "note": "The lattice lengths are the unstrained crystal's, and the bare levels the strained film's.", "bare_work_function_eV": 2.99}, "fit": "10 cells of La(100) on 4 of Pr₂O₂Se(01-11), with [01-3] along [2-1-10], in 127.2 Å² and 170 atoms; the film is strained by −3.0% and −5.0% in the plane and +8.5% along its normal", "values": {"electron_barrier_eV": 0.36, "hole_barrier_eV": 2.64, "work_of_separation_J_per_m2": 1.15, "shortest_distance_across_A": 2.32, "interface_dipole_eV": 0.42}, "standard_errors": {"electron_barrier_eV": 0.2, "hole_barrier_eV": 0.2, "interface_dipole_eV": 0.2}, "definitions": {"electron_barrier_eV": "The substrate's conduction edge less the Fermi level.", "hole_barrier_eV": "The Fermi level less the substrate's valence edge.", "work_of_separation_J_per_m2": "The energy to part the interface into two relaxed slabs, with the film still strained.", "shortest_distance_across_A": "The shortest distance between an atom of the substrate and one of the film.", "interface_dipole_eV": "How far joining raises the film's levels against the substrate's, from where a common vacuum level puts them.", "standard_errors": "Rough allowances for tied endings, a field in a slab, charge in r²SCAN's bands or a semimetal's gap on the k-mesh. They aren't statistical, and leave out the method's own error."}, "search": ["the learned potential PET-MAD, with D3's dispersion, relaxed 32 placings, and has a work of separation of 1.25 J/m² for this one", "Pr₂O₂Se ends, before relaxing and in one cell of its face, in O, Pr₂Se at 0.9 Å, O at 1.8 Å", "the potential has no spin, and was given La in place of Pr"], "other_endings": [], "bonding": "shortest distance across 2.32 Å (La–O, the film's atom first); contacts within 1.17 times their covalent radii and 0.7 Å of both atoms' shortest: La–O 3.1 per nm² at 2.32–2.35 Å, La–Se 5.5 per nm² at 3.07–3.65 Å, La–Pr 3.9 per nm² at 3.54–4.40 Å", "structure": {"cell_A": [[-8.057, 0.0, 0.0], [0.0, -15.789, 0.0], [0.0, 0.0, 44.8]], "symbols": "O Pr Se Pr O O Pr Se Pr O O Pr Se Pr O O Pr Se Pr O O Pr Se Pr O O Pr Se Pr O O Pr Se Pr O O Pr Se Pr O O Pr Se Pr O O Pr Se Pr O O Pr Se Pr O O Pr Se Pr O O Pr Se Pr O O Pr Se Pr O O Pr Se Pr O O Pr Se Pr O O Pr Se Pr O O Pr Se Pr O O Pr Se Pr O O Pr Se Pr O O Pr Se Pr O O Pr Se Pr O O Pr Se Pr O O Pr Se Pr O La La La La La La La La La La La La La La La La La La La La La La La La La La La La La La La La La La La La La La La La La La La La La La La La La La", "substrate_atoms": 120, "positions_from_the_learned_potential_A": [[-2.02, -4.61, 7.11], [-4.03, -5.68, 7.67], [-4.03, -0.21, 7.62], [-2.02, -2.53, 8.06], [-4.03, -3.55, 8.84], [-4.03, -6.19, 10.03], [-2.02, -7.27, 10.8], [-2.02, -1.71, 10.98], [-4.03, -4.06, 11.15], [-2.01, -5.13, 11.91], [-2.01, -7.76, 13.21], [-2.01, -0.93, 13.99], [-4.03, -3.27, 14.13], [-2.01, -5.61, 14.27], [-4.03, -6.68, 15.04], [-2.01, -1.4, 16.34], [-4.03, -2.47, 17.12], [-2.01, -4.81, 17.26], [-4.03, -7.15, 17.4], [-4.03, -0.32, 18.17], [-4.03, -2.94, 19.53], [-2.02, -4.01, 20.25], [-4.03, -6.36, 20.55], [-4.02, -0.77, 20.52], [-2.01, -1.85, 21.34], [-2.04, -4.48, 22.68], [-4.05, -5.49, 23.48], [-6.05, -7.78, 24.38], [-2.06, -2.29, 23.64], [-4.07, -3.32, 24.43], [-0.0, -12.5, 7.11], [-2.02, -13.57, 7.67], [-2.02, -8.1, 7.62], [-0.0, -10.42, 8.06], [-2.01, -11.44, 8.84], [-2.02, -14.09, 10.03], [-0.0, -15.17, 10.8], [-0.0, -9.6, 10.98], [-2.02, -11.95, 11.15], [-8.06, -13.03, 11.91], [-0.0, -15.65, 13.21], [-8.06, -8.82, 13.99], [-2.01, -11.16, 14.13], [-0.0, -13.51, 14.27], [-2.01, -14.57, 15.04], [-0.0, -9.3, 16.34], [-2.01, -10.36, 17.12], [-8.06, -12.71, 17.26], [-2.01, -15.05, 17.4], [-2.01, -8.22, 18.17], [-2.01, -10.79, 19.54], [-8.05, -11.88, 20.22], [-2.01, -14.23, 20.42], [-2.01, -8.66, 20.54], [-8.05, -9.7, 21.42], [-8.02, -12.38, 22.59], [-1.99, -13.46, 23.31], [-4.01, -15.74, 23.69], [-8.04, -10.3, 23.69], [-1.99, -11.35, 24.42], [-6.05, -4.61, 7.11], [-0.01, -5.68, 7.67], [-0.0, -0.21, 7.62], [-6.04, -2.53, 8.06], [-0.0, -3.55, 8.84], [-0.0, -6.19, 10.03], [-6.05, -7.27, 10.8], [-6.04, -1.71, 10.98], [-0.0, -4.06, 11.15], [-6.04, -5.13, 11.91], [-6.04, -7.76, 13.21], [-6.04, -0.93, 13.99], [-8.06, -3.27, 14.13], [-6.04, -5.61, 14.27], [-8.06, -6.68, 15.04], [-6.04, -1.4, 16.34], [-8.06, -2.47, 17.12], [-6.04, -4.81, 17.26], [-0.0, -7.15, 17.4], [-8.06, -0.32, 18.17], [-0.0, -2.94, 19.52], [-6.05, -4.01, 20.24], [-0.0, -6.36, 20.58], [-0.0, -0.77, 20.52], [-6.04, -1.83, 21.32], [-6.06, -4.48, 22.67], [-0.01, -5.44, 23.51], [-2.01, -7.79, 24.36], [-6.05, -2.27, 23.62], [-0.01, -3.23, 24.4], [-4.03, -12.5, 7.11], [-6.05, -13.57, 7.67], [-6.04, -8.1, 7.62], [-4.03, -10.42, 8.06], [-6.04, -11.44, 8.84], [-6.04, -14.09, 10.03], [-4.03, -15.17, 10.8], [-4.03, -9.6, 10.98], [-6.04, -11.95, 11.15], [-4.03, -13.03, 11.91], [-4.03, -15.65, 13.21], [-4.03, -8.82, 13.99], [-6.04, -11.16, 14.13], [-4.03, -13.51, 14.27], [-6.04, -14.57, 15.04], [-4.03, -9.3, 16.34], [-6.04, -10.36, 17.12], [-4.03, -12.71, 17.26], [-6.04, -15.05, 17.4], [-6.04, -8.22, 18.17], [-6.04, -10.79, 19.54], [-4.02, -11.88, 20.22], [-6.04, -14.23, 20.43], [-6.04, -8.66, 20.54], [-4.02, -9.7, 21.42], [-4.0, -12.37, 22.59], [-6.01, -13.45, 23.33], [-8.04, -15.73, 23.74], [-3.99, -10.28, 23.7], [-5.99, -11.33, 24.42], [-0.24, -1.67, 37.69], [-2.64, -2.46, 35.23], [-0.23, -1.65, 32.29], [-2.56, -1.71, 29.53], [-0.11, -2.7, 26.71], [-1.85, -4.83, 37.69], [-4.26, -5.61, 35.23], [-1.84, -4.81, 32.29], [-4.17, -5.17, 29.84], [-1.87, -5.7, 27.1], [-5.08, -3.25, 37.69], [-7.48, -4.03, 35.23], [-5.06, -3.23, 32.29], [-7.95, -4.16, 29.87], [-4.18, -3.31, 26.76], [-0.24, -9.56, 37.69], [-2.64, -10.35, 35.23], [-0.23, -9.55, 32.29], [-3.03, -10.66, 29.76], [-8.0, -8.65, 26.83], [-3.46, -7.99, 37.69], [-5.87, -8.77, 35.23], [-3.45, -7.97, 32.29], [-5.51, -8.64, 29.58], [-3.96, -8.19, 26.86], [-6.69, -6.41, 37.69], [-1.03, -7.19, 35.23], [-6.67, -6.39, 32.29], [-1.23, -7.6, 29.67], [-6.59, -5.9, 27.31], [-1.85, -12.72, 37.69], [-4.26, -13.51, 35.23], [-1.84, -12.71, 32.29], [-4.5, -13.86, 29.5], [-1.99, -11.91, 26.73], [-5.08, -11.14, 37.69], [-7.48, -11.93, 35.23], [-5.06, -11.13, 32.29], [-7.6, -11.56, 29.68], [-5.92, -11.71, 26.74], [-3.46, -0.09, 37.69], [-5.87, -0.88, 35.23], [-3.45, -0.07, 32.29], [-5.85, -1.25, 29.38], [-3.83, -15.24, 26.69], [-6.69, -14.3, 37.69], [-1.03, -15.09, 35.23], [-6.67, -14.28, 32.29], [-0.8, -14.8, 29.56], [-7.86, -14.94, 26.7]], "relaxed_positions_A": [[-2.02, -4.61, 7.11], [-4.03, -5.68, 7.67], [-4.03, -0.21, 7.62], [-2.02, -2.53, 8.06], [-4.03, -3.55, 8.84], [-4.03, -6.19, 10.03], [-2.02, -7.27, 10.8], [-2.02, -1.71, 10.98], [-4.03, -4.06, 11.15], [-2.01, -5.13, 11.91], [-2.01, -7.76, 13.21], [-2.01, -0.93, 13.99], [-4.03, -3.27, 14.13], [-2.01, -5.61, 14.27], [-4.03, -6.68, 15.04], [-2.01, -1.4, 16.34], [-4.03, -2.47, 17.12], [-2.01, -4.81, 17.26], [-4.03, -7.15, 17.4], [-4.03, -0.32, 18.17], [-4.03, -2.96, 19.47], [-2.01, -4.02, 20.25], [-4.03, -6.37, 20.47], [-4.03, -0.79, 20.52], [-2.01, -1.85, 21.26], [-2.04, -4.48, 22.6], [-4.04, -5.48, 23.46], [-6.05, -7.87, 24.15], [-2.04, -2.3, 23.58], [-4.07, -3.27, 24.33], [-0.0, -12.5, 7.11], [-2.02, -13.57, 7.67], [-2.02, -8.1, 7.62], [-0.0, -10.42, 8.06], [-2.01, -11.44, 8.84], [-2.02, -14.09, 10.03], [-0.0, -15.17, 10.8], [-0.0, -9.6, 10.98], [-2.02, -11.95, 11.15], [-8.06, -13.03, 11.91], [0.0, -15.65, 13.21], [-8.06, -8.82, 13.99], [-2.01, -11.16, 14.13], [0.0, -13.51, 14.27], [-2.01, -14.57, 15.04], [0.0, -9.3, 16.34], [-2.01, -10.36, 17.12], [-8.06, -12.71, 17.26], [-2.01, -15.05, 17.4], [-2.01, -8.22, 18.17], [-2.01, -10.81, 19.48], [-8.05, -11.9, 20.21], [-2.01, -14.25, 20.35], [-2.01, -8.68, 20.55], [-8.04, -9.72, 21.31], [-8.03, -12.42, 22.5], [-2.0, -13.48, 23.27], [-4.02, -15.77, 23.58], [-8.04, -10.36, 23.61], [-2.0, -11.35, 24.33], [-6.05, -4.61, 7.11], [-0.01, -5.68, 7.67], [-0.0, -0.21, 7.62], [-6.04, -2.53, 8.06], [-0.0, -3.55, 8.84], [-0.0, -6.19, 10.03], [-6.05, -7.27, 10.8], [-6.04, -1.71, 10.98], [-0.0, -4.06, 11.15], [-6.04, -5.13, 11.91], [-6.04, -7.76, 13.21], [-6.04, -0.93, 13.99], [-8.06, -3.27, 14.13], [-6.04, -5.61, 14.27], [-8.06, -6.68, 15.04], [-6.04, -1.4, 16.34], [-8.06, -2.47, 17.12], [-6.04, -4.81, 17.26], [0.0, -7.15, 17.4], [-8.06, -0.32, 18.17], [-0.0, -2.96, 19.47], [-6.05, -4.02, 20.25], [-0.0, -6.37, 20.48], [-0.0, -0.79, 20.52], [-6.04, -1.85, 21.25], [-6.06, -4.49, 22.61], [-0.02, -5.45, 23.52], [-2.01, -7.9, 24.02], [-6.06, -2.28, 23.57], [-0.02, -3.22, 24.33], [-4.03, -12.5, 7.11], [-6.05, -13.57, 7.67], [-6.04, -8.1, 7.62], [-4.03, -10.42, 8.06], [-6.04, -11.44, 8.84], [-6.04, -14.09, 10.03], [-4.03, -15.17, 10.8], [-4.03, -9.6, 10.98], [-6.04, -11.95, 11.15], [-4.03, -13.03, 11.91], [-4.03, -15.65, 13.21], [-4.03, -8.82, 13.99], [-6.04, -11.16, 14.13], [-4.03, -13.51, 14.27], [-6.04, -14.57, 15.04], [-4.03, -9.3, 16.34], [-6.04, -10.36, 17.12], [-4.03, -12.71, 17.26], [-6.04, -15.05, 17.4], [-6.04, -8.22, 18.17], [-6.04, -10.81, 19.47], [-4.02, -11.89, 20.21], [-6.04, -14.25, 20.36], [-6.04, -8.68, 20.53], [-4.03, -9.71, 21.3], [-4.01, -12.4, 22.49], [-6.01, -13.47, 23.29], [-8.05, -15.76, 23.62], [-3.99, -10.31, 23.6], [-5.99, -11.32, 24.34], [-0.32, -1.77, 37.89], [-2.72, -2.56, 35.43], [-0.3, -1.76, 32.5], [-2.46, -1.94, 29.53], [-0.07, -2.88, 26.65], [-1.93, -4.93, 37.89], [-4.33, -5.72, 35.43], [-1.92, -4.92, 32.5], [-4.12, -5.45, 29.81], [-1.84, -5.63, 27.28], [-5.15, -3.35, 37.89], [-7.56, -4.14, 35.43], [-5.14, -3.34, 32.5], [-7.74, -4.31, 30.08], [-4.17, -3.27, 26.65], [-0.32, -9.67, 37.89], [-2.72, -10.45, 35.43], [-0.3, -9.65, 32.5], [-2.82, -11.05, 29.7], [-8.06, -8.6, 26.68], [-3.54, -8.09, 37.89], [-5.95, -8.88, 35.43], [-3.53, -8.07, 32.5], [-5.55, -8.68, 29.62], [-3.9, -8.21, 26.76], [-6.76, -6.51, 37.89], [-1.11, -7.3, 35.43], [-6.75, -6.49, 32.5], [-1.14, -7.81, 29.71], [-6.47, -5.93, 27.22], [-1.93, -12.83, 37.89], [-4.33, -13.61, 35.43], [-1.92, -12.81, 32.5], [-5.06, -13.89, 29.75], [-2.08, -11.85, 26.62], [-5.15, -11.25, 37.89], [-7.56, -12.03, 35.43], [-5.14, -11.23, 32.5], [-7.59, -11.53, 29.69], [-5.81, -11.71, 26.63], [-3.54, -0.2, 37.89], [-5.95, -0.98, 35.43], [-3.53, -0.18, 32.5], [-5.88, -1.34, 29.4], [-3.82, -15.26, 26.6], [-6.76, -14.41, 37.89], [-1.11, -15.19, 35.43], [-6.75, -14.39, 32.5], [-1.04, -14.86, 29.59], [-7.86, -14.92, 26.6]], "largest_force_eV_per_A": 0.068}, "notes_on_the_results": {"warnings": ["The Fermi level has reached r²SCAN's own conduction band, whose carriers hold it back, so the barriers are less sure. The edges are read just behind the relaxed atoms.", "The joined cell has rearranged, moving an atom of La in La by 1.2 Å, and another search could end elsewhere.", "In the joined cell, through much of the slab of La, some distances between neighbours have changed by about 0.4 Å beyond any strain, so it may no longer have the structure that is named."]}, "run_times": ["structure search with the learned potential PET-MAD and D3 (170 atoms): 261 s on 16 vCPUs (AMD EPYC).", "r²SCAN+rVV10 potentials and edges of a bulk crystal in our DFT code (5 atoms): 7 s on 16 vCPUs (AMD EPYC).", "HSE06 band edges of a bulk crystal in our DFT code (5 atoms): 22 s on 16 vCPUs (AMD EPYC).", "r²SCAN+rVV10 relaxation of a slab in our DFT code, 3 runs (120 to 170 atoms): 346 to 3,751 s each on 16 vCPUs (Intel Xeon).", "r²SCAN+rVV10 single point of a slab in our DFT code, 2 runs (120 to 170 atoms): 149 to 779 s each on 16 vCPUs (Intel Xeon).", "r²SCAN+rVV10 relaxation of a slab in our DFT code (50 atoms): 565 s on 16 vCPUs (Intel Xeon).", "r²SCAN+rVV10 single point of a slab in our DFT code (50 atoms): 221 s on 16 vCPUs (Intel Xeon)."]}